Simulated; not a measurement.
{"material": "Pmn2₁ Cu₂MgSiS₄(010) on Fm-3m Cs₂ZrCl₆(111)", "family": "junctions of semiconductors and insulators", "design": {"substrate": "Cs2ZrCl6", "film": "Cu2MgSiS4", "fit": 1}, "method": "One abrupt interface between two stoichiometric slabs in vacuum, at 0 K, with the film strained to the substrate. Indices are on the axes of each space group's standard setting. Each crystal was relaxed beforehand in r²SCAN+rVV10 in VASP. The learned potential PET-MAD ranked its faces and endings, and with D3 chose the arrangement, and but for magnetic metals and some other magnets set the film's thinning and inner displacements and each slab's far face, which DFT holds as they are. r²SCAN+rVV10 in our DFT code (PAW, 480 eV, dipole correction) relaxed up to 6 Å on each side of the interface, and the same atoms of each slab alone, for up to three pairs of endings. The values are those of the pair with the highest work of separation less the cost of its two cuts, which is the potential's less what the bare slabs gain in DFT. Band edges are those of the unstrained bulk crystals in HSE06, plus any spin–orbit shift from r²SCAN in VASP, lined up by the atoms' potentials in each slab's middle, and followed to the interface along any field there.", "check_against_measurements": {"summary": "The valence offsets were compared with published measurements on 103 pairs, whatever face was measured, and the conduction offsets on 40, many of them derived from measured gaps. They were 0.91 and 0.93 eV off (root mean square). Half of the valence offsets were within 0.38 eV, but 19 missed by over 1 eV, and the worst by 3.9 eV. Sorted afterwards, those with a face that is said to be made neutral by a partly filled plane, or with a warning of a field, did no better than predicting no change, and those with a gap of over 6 eV were about 1.2 eV off. The work and the dipole are unchecked. About a fifth of the library was added after this comparison: most of its magnets, ordered alloys and semimetals, every crystal of over 24 atoms, and those with Pr, Nd or a noble gas.", "properties": {"valence offset": {"bar": "missed, with a mean error in a change of 0.92 eV, against a bar of 0.35 and 1.76 for predicting no change", "least_change_taken_as_resolved": "0.95 eV"}, "conduction offset": {"bar": "missed, with a mean error in a change of 0.70 eV, against a bar of 0.35 and 1.42 for predicting no change", "least_change_taken_as_resolved": "0.95 eV"}}}, "known_limit": "Our DFT code often warns that a k-mesh, which is shifted off Γ, lacks the crystal's symmetry. For 107 bulk crystals with that warning, the HSE06 gaps were within 0.1 eV of VASP's. Its effect on the slabs is untested.", "warnings": ["Nothing tests whether the two crystals would react, or whether this interface could be grown. Other faces, endings or oxygen contents can give very different values."], "substrate": {"formula": "Cs2ZrCl6", "space_group": "Fm-3m", "lattice_lengths_A": [10.317, 10.317, 10.317], "face": "(111)", "cells_in_the_ending": 1, "outer_planes_before_relaxing": "CsCl₃, Zr at 1.5 Å, CsCl₃ at 2.9 Å", "hse06_gap_eV": 4.92, "r2scan_rvv10_gap_without_spin_orbit_coupling_eV": 4.04, "spin_orbit_coupling_included": true, "bare_ionisation_energy_eV": 7.65, "bare_electron_affinity_eV": 2.73}, "film": {"formula": "Cu2MgSiS4", "space_group": "Pmn2_1", "lattice_lengths_A": [7.507, 6.385, 6.154], "face": "(010)", "cells_in_the_ending": 1, "outer_planes_before_relaxing": "Cu₂S₂, MgSiS at 1.0 Å, S at 1.3 Å", "note": "The lattice lengths are the unstrained crystal's, and the bare levels the strained film's.", "hse06_gap_eV": 3.11, "r2scan_rvv10_gap_without_spin_orbit_coupling_eV": 2.24, "spin_orbit_coupling_included": true, "bare_ionisation_energy_eV": 5.99, "bare_electron_affinity_eV": 2.89}, "fit": "2 cells of Cu₂MgSiS₄(010) on 2 of Cs₂ZrCl₆(111), with [100] along [10-1], in 92.2 Å² and 168 atoms; the film is strained by +2.7% and −2.8% in the plane and +0.5% along its normal", "values": {"valence_offset_eV": 2.31, "conduction_offset_eV": 0.49, "work_of_separation_J_per_m2": 0.27, "shortest_distance_across_A": 3.06, "interface_dipole_eV": 0.65, "alignment": "staggered (type II), with the lower conduction edge in Cs₂ZrCl₆ and the higher valence edge in Cu₂MgSiS₄"}, "standard_errors": {}, "definitions": {"valence_offset_eV": "The film's valence edge less the substrate's.", "conduction_offset_eV": "The film's conduction edge less the substrate's.", "work_of_separation_J_per_m2": "The energy to part the interface into two relaxed slabs, with the film still strained.", "shortest_distance_across_A": "The shortest distance between an atom of the substrate and one of the film.", "interface_dipole_eV": "How far joining raises the film's levels against the substrate's, from where a common vacuum level puts them."}, "search": ["the learned potential PET-MAD, with D3's dispersion, relaxed 32 placings, and has a work of separation of 0.27 J/m² for this one", "Cs₂ZrCl₆ ends, before relaxing and in one cell of its face, in CsCl₃, Zr at 1.5 Å, CsCl₃ at 2.9 Å", "Cu₂MgSiS₄ ends, before relaxing and in one cell of its face, in Cu₂S₂, MgSiS at 1.0 Å, S at 1.3 Å"], "other_endings": [], "bonding": "shortest distance across 3.06 Å (Cu–Cl, the film's atom first); contacts within 1.17 times their covalent radii and 0.7 Å of both atoms' shortest: S–Cs 4.3 per nm² at 3.49–3.58 Å, Si–Cs 1.1 per nm² at 4.00 Å, Mg–Cs 1.1 per nm² at 4.23 Å", "structure": {"cell_A": [[7.295, 0.0, 0.0], [0.0, 12.636, 0.0], [0.0, 0.0, 56.0]], "symbols": "Cs Cl Cl Cl Zr Cl Cl Cl Cs Cs Cl Cl Cl Zr Cl Cl Cl Cs Cs Cl Cl Cl Zr Cl Cl Cl Cs Cs Cl Cl Cl Zr Cl Cl Cl Cs Cs Cl Cl Cl Zr Cl Cl Cl Cs Cs Cl Cl Cl Zr Cl Cl Cl Cs Cs Cl Cl Cl Zr Cl Cl Cl Cs Cs Cl Cl Cl Zr Cl Cl Cl Cs S S Cu Cu S Si Mg S S Mg Si S Cu Cu S S S S Cu Cu S Si Mg S S Mg Si S Cu Cu S S S S Cu Cu S Si Mg S S Mg Si S Cu Cu S S S S Cu Cu S Si Mg S S Mg Si S Cu Cu S S S S Cu Cu S Si Mg S S Mg Si S Cu Cu S S S S Cu Cu S Si Mg S S Mg Si S Cu Cu S S", "substrate_atoms": 72, "positions_from_the_learned_potential_A": [[0.0, 4.21, 7.66], [5.53, 1.02, 7.61], [3.65, 4.29, 7.61], [1.76, 1.02, 7.61], [3.65, 6.32, 9.0], [5.38, 5.32, 10.46], [7.29, 2.01, 10.47], [1.91, 5.32, 10.46], [3.65, 2.11, 10.57], [3.65, 6.32, 13.55], [1.9, 3.12, 13.61], [3.65, 0.09, 13.61], [5.4, 3.12, 13.61], [3.65, 2.11, 15.04], [5.4, 1.1, 16.47], [3.65, 4.13, 16.47], [1.9, 1.1, 16.47], [0.0, 4.21, 16.53], [3.65, 2.11, 19.51], [5.55, 5.22, 19.57], [7.3, 2.19, 19.57], [1.75, 5.22, 19.57], [0.0, 4.21, 21.0], [1.75, 3.2, 22.43], [0.0, 6.23, 22.43], [5.55, 3.2, 22.43], [3.65, 6.32, 22.49], [7.29, 4.22, 25.43], [5.52, 0.97, 25.53], [3.62, 4.33, 25.67], [1.72, 0.96, 25.53], [7.27, 0.06, 27.04], [5.34, 5.45, 28.59], [7.26, 2.18, 28.23], [1.89, 5.44, 28.58], [3.62, 2.14, 28.26], [3.65, 10.53, 7.66], [1.88, 7.34, 7.61], [7.29, 10.61, 7.61], [5.4, 7.34, 7.61], [7.29, 0.0, 9.0], [1.73, 11.64, 10.46], [3.65, 8.32, 10.47], [5.56, 11.63, 10.46], [0.0, 8.43, 10.57], [0.0, 12.64, 13.55], [5.55, 9.43, 13.61], [0.0, 6.4, 13.61], [1.75, 9.43, 13.61], [7.3, 8.42, 15.04], [1.75, 7.41, 16.47], [7.3, 10.44, 16.47], [5.55, 7.41, 16.47], [3.65, 10.53, 16.53], [7.3, 8.42, 19.51], [1.9, 11.54, 19.57], [3.65, 8.51, 19.57], [5.4, 11.54, 19.57], [3.65, 10.53, 21.0], [5.4, 9.52, 22.43], [3.65, 12.55, 22.43], [1.9, 9.52, 22.43], [0.0, 12.64, 22.49], [3.63, 10.55, 25.44], [1.88, 7.28, 25.55], [7.27, 10.65, 25.63], [5.37, 7.28, 25.56], [3.62, 6.38, 27.07], [1.72, 11.77, 28.54], [3.62, 8.5, 28.29], [5.52, 11.76, 28.52], [7.27, 8.45, 28.22], [5.31, 12.39, 48.39], [1.9, 12.39, 48.39], [5.4, 1.84, 47.69], [1.8, 1.84, 47.69], [3.6, 3.17, 47.5], [3.61, 11.66, 47.36], [7.25, 11.7, 47.1], [7.25, 2.88, 46.98], [3.61, 12.3, 45.29], [3.6, 2.15, 45.23], [7.25, 2.18, 44.95], [7.25, 0.04, 44.86], [5.4, 5.26, 44.06], [1.82, 5.27, 44.07], [5.54, 2.98, 43.95], [1.67, 2.98, 43.95], [5.3, 12.45, 41.92], [1.92, 12.45, 41.92], [5.44, 2.1, 41.83], [1.75, 2.11, 41.82], [3.6, 3.19, 40.98], [3.61, 11.65, 40.88], [7.26, 11.63, 40.7], [7.24, 2.85, 40.61], [3.6, 12.32, 38.85], [3.62, 2.16, 38.78], [7.26, 2.17, 38.58], [7.25, 0.03, 38.49], [5.4, 5.28, 37.64], [1.79, 5.25, 37.64], [5.57, 2.98, 37.55], [1.66, 2.97, 37.55], [5.31, 12.44, 35.49], [1.9, 12.43, 35.49], [5.46, 2.08, 35.42], [1.76, 2.08, 35.41], [3.61, 3.2, 34.66], [3.61, 11.64, 34.48], [7.26, 11.6, 34.22], [7.26, 2.8, 34.22], [3.6, 12.33, 32.44], [3.61, 2.17, 32.48], [7.26, 2.17, 32.16], [7.25, 0.01, 31.98], [5.45, 5.08, 31.6], [1.76, 5.08, 31.61], [5.53, 2.91, 31.19], [1.69, 2.91, 31.18], [5.31, 6.07, 48.39], [1.9, 6.07, 48.39], [5.4, 8.16, 47.69], [1.8, 8.16, 47.69], [3.6, 9.49, 47.5], [3.61, 5.34, 47.36], [7.25, 5.38, 47.1], [7.25, 9.19, 46.98], [3.61, 5.98, 45.29], [3.6, 8.47, 45.23], [7.25, 8.5, 44.95], [7.25, 6.36, 44.86], [5.4, 11.58, 44.06], [1.82, 11.59, 44.07], [5.54, 9.3, 43.95], [1.67, 9.3, 43.95], [5.3, 6.13, 41.92], [1.92, 6.13, 41.92], [5.44, 8.42, 41.83], [1.75, 8.43, 41.82], [3.6, 9.51, 40.98], [3.61, 5.34, 40.88], [7.26, 5.32, 40.7], [7.24, 9.16, 40.61], [3.6, 6.01, 38.85], [3.62, 8.48, 38.78], [7.26, 8.49, 38.58], [7.25, 6.35, 38.49], [5.4, 11.59, 37.64], [1.79, 11.57, 37.64], [5.57, 9.29, 37.55], [1.66, 9.28, 37.55], [5.32, 6.12, 35.5], [1.89, 6.12, 35.5], [5.45, 8.41, 35.42], [1.77, 8.4, 35.42], [3.61, 9.5, 34.6], [3.61, 5.33, 34.49], [7.25, 5.27, 34.22], [7.26, 9.13, 34.26], [3.61, 6.01, 32.45], [3.61, 8.49, 32.39], [7.26, 8.5, 32.2], [7.25, 6.34, 31.99], [5.46, 11.38, 31.61], [1.75, 11.39, 31.61], [5.56, 9.22, 31.17], [1.66, 9.23, 31.17]], "relaxed_positions_A": [[0.0, 4.21, 7.66], [5.53, 1.02, 7.61], [3.65, 4.29, 7.61], [1.76, 1.02, 7.61], [3.65, 6.32, 9.0], [5.38, 5.32, 10.46], [7.29, 2.01, 10.47], [1.91, 5.32, 10.46], [3.65, 2.11, 10.57], [3.65, 6.32, 13.55], [1.9, 3.12, 13.61], [3.65, 0.09, 13.61], [5.4, 3.12, 13.61], [3.65, 2.11, 15.04], [5.4, 1.1, 16.47], [3.65, 4.13, 16.47], [1.9, 1.1, 16.47], [0.0, 4.21, 16.53], [3.65, 2.11, 19.51], [5.55, 5.22, 19.57], [7.3, 2.19, 19.57], [1.75, 5.22, 19.57], [0.0, 4.21, 21.0], [1.75, 3.2, 22.43], [0.0, 6.23, 22.43], [5.55, 3.2, 22.43], [3.65, 6.32, 22.49], [7.28, 4.24, 25.44], [5.52, 0.98, 25.5], [3.63, 4.33, 25.64], [1.73, 0.97, 25.51], [7.27, 0.06, 27.02], [5.35, 5.44, 28.55], [7.27, 2.18, 28.21], [1.88, 5.44, 28.54], [3.62, 2.14, 28.26], [3.65, 10.53, 7.66], [1.88, 7.34, 7.61], [7.29, 10.61, 7.61], [5.4, 7.34, 7.61], [7.29, 0.0, 9.0], [1.73, 11.64, 10.46], [3.65, 8.32, 10.47], [5.56, 11.63, 10.46], [0.0, 8.43, 10.57], [0.0, 12.64, 13.55], [5.55, 9.43, 13.61], [0.0, 6.4, 13.61], [1.75, 9.43, 13.61], [7.3, 8.42, 15.04], [1.75, 7.41, 16.47], [7.3, 10.44, 16.47], [5.55, 7.41, 16.47], [3.65, 10.53, 16.53], [7.3, 8.42, 19.51], [1.9, 11.54, 19.57], [3.65, 8.51, 19.57], [5.4, 11.54, 19.57], [3.65, 10.53, 21.0], [5.4, 9.52, 22.43], [3.65, 12.55, 22.43], [1.9, 9.52, 22.43], [0.0, 12.64, 22.49], [3.63, 10.56, 25.45], [1.88, 7.29, 25.52], [7.27, 10.65, 25.6], [5.37, 7.28, 25.53], [3.62, 6.38, 27.06], [1.73, 11.76, 28.5], [3.62, 8.5, 28.27], [5.51, 11.76, 28.49], [7.27, 8.45, 28.21], [5.31, 12.38, 48.41], [1.91, 12.38, 48.41], [5.4, 1.83, 47.71], [1.8, 1.83, 47.71], [3.6, 3.16, 47.52], [3.61, 11.65, 47.37], [7.26, 11.69, 47.12], [7.25, 2.87, 47.0], [3.61, 12.29, 45.3], [3.61, 2.14, 45.24], [7.26, 2.17, 44.97], [7.26, 0.03, 44.87], [5.4, 5.26, 44.08], [1.82, 5.26, 44.08], [5.54, 2.97, 43.97], [1.67, 2.97, 43.97], [5.31, 12.44, 41.93], [1.92, 12.44, 41.94], [5.44, 2.09, 41.84], [1.75, 2.1, 41.84], [3.61, 3.18, 40.99], [3.61, 11.65, 40.9], [7.26, 11.63, 40.71], [7.25, 2.84, 40.63], [3.6, 12.32, 38.87], [3.62, 2.15, 38.79], [7.26, 2.16, 38.6], [7.26, 0.02, 38.51], [5.4, 5.27, 37.66], [1.79, 5.24, 37.66], [5.57, 2.97, 37.56], [1.66, 2.96, 37.56], [5.32, 12.43, 35.51], [1.9, 12.43, 35.51], [5.46, 2.08, 35.43], [1.76, 2.07, 35.43], [3.61, 3.2, 34.66], [3.61, 11.64, 34.49], [7.25, 11.6, 34.23], [7.26, 2.8, 34.22], [3.61, 12.33, 32.44], [3.61, 2.18, 32.49], [7.26, 2.17, 32.16], [7.26, 0.01, 31.99], [5.45, 5.08, 31.59], [1.76, 5.08, 31.6], [5.53, 2.91, 31.18], [1.69, 2.91, 31.18], [5.31, 6.06, 48.41], [1.91, 6.06, 48.41], [5.4, 8.15, 47.71], [1.8, 8.15, 47.71], [3.6, 9.48, 47.52], [3.61, 5.33, 47.37], [7.26, 5.38, 47.12], [7.25, 9.19, 47.0], [3.61, 5.98, 45.3], [3.61, 8.46, 45.24], [7.26, 8.49, 44.97], [7.26, 6.35, 44.87], [5.4, 11.57, 44.08], [1.82, 11.58, 44.08], [5.54, 9.29, 43.97], [1.67, 9.29, 43.97], [5.31, 6.12, 41.93], [1.92, 6.12, 41.94], [5.44, 8.41, 41.84], [1.75, 8.42, 41.84], [3.61, 9.5, 40.99], [3.61, 5.33, 40.9], [7.26, 5.31, 40.71], [7.25, 9.16, 40.63], [3.6, 6.0, 38.87], [3.62, 8.47, 38.79], [7.26, 8.48, 38.6], [7.26, 6.34, 38.51], [5.4, 11.58, 37.66], [1.79, 11.56, 37.66], [5.57, 9.29, 37.56], [1.66, 9.28, 37.56], [5.32, 6.12, 35.51], [1.89, 6.12, 35.51], [5.44, 8.4, 35.44], [1.78, 8.4, 35.43], [3.61, 9.5, 34.6], [3.61, 5.34, 34.51], [7.25, 5.27, 34.23], [7.26, 9.12, 34.25], [3.61, 6.01, 32.46], [3.61, 8.48, 32.4], [7.26, 8.51, 32.21], [7.26, 6.33, 31.99], [5.46, 11.39, 31.6], [1.76, 11.39, 31.6], [5.56, 9.22, 31.16], [1.66, 9.22, 31.16]], "largest_force_eV_per_A": 0.062}, "run_times": ["structure search with the learned potential PET-MAD and D3 (168 atoms): 253 s on 16 vCPUs (AMD EPYC).", "r²SCAN+rVV10 potentials and edges of a bulk crystal in our DFT code, 2 runs (9 to 16 atoms): 8 to 19 s each on 16 vCPUs (AMD EPYC, Intel Xeon).", "HSE06 band edges of a bulk crystal in our DFT code, 2 runs (9 to 16 atoms): 10 to 22 s each on 16 vCPUs (AMD EPYC, Intel Xeon).", "r²SCAN+rVV10 relaxation of a slab in our DFT code, 3 runs (72 to 168 atoms): 26 to 165 s each on 16 vCPUs (AMD EPYC).", "r²SCAN+rVV10 single point of a slab in our DFT code, 3 runs (72 to 168 atoms): 50 to 279 s each on 16 vCPUs (Intel Xeon)."]}